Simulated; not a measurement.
{"formula": "Ba2Sb4SiS10", "space_group": "P4_2/mbc", "property": "Bader charges", "method": {"name": "r²SCAN+rVV10, with Bader's analysis of the density", "program": "our DFT code", "known_error": "In our tests on over 100 crystals, our DFT code's and VASP's mean charges of an element differed by 0.01 e in the median, and by about 0.3 e at most, in perchlorates, where our DFT code's match a calculation with all the electrons."}, "notes": ["Sites are numbered by element in the order of the structure's list, and are given only where an element's atoms differ by 0.05 e or more.", "A Bader charge is not an oxidation state: in a salt it's usually smaller, and in an alloy it also counts how the atoms share the space.", "Our own script averages the atoms' charges, and gives any maximum of the density on a bond between two like atoms of a non-metal or metalloid to those atoms.", "The values leave out spin–orbit coupling.", "The remaining notes are on the crystal's structure and ground state.", "The gap in r²SCAN+rVV10 is typically 20 to 30% too narrow, by our tests."], "values": {"mean_charges_e": {"Ba": 1.54, "Sb": 1.25, "Si": 2.69, "S": -1.08}, "charges_of_unlike_sites_e": {"Sb1": 1.28, "Sb2": 1.22, "S1": -0.9, "S2": -1.3, "S3": -0.95}, "mean_basin_volumes_Å3": {"Ba": 26.3, "Sb": 22.3, "Si": 5.5, "S": 28.8}}, "structure": {"cell": {"a": 11.35, "c": 13.509}, "sites": [["Ba", "8g", 0.2325, 0.7325, 0.25], ["Sb", "8h", 0.0349, 0.8426, 0], ["Sb", "8h", 0.1347, 0.4166, 0], ["Si", "4b", 0, 0, 0.25], ["S", "8h", 0.2294, 0.7445, 0], ["S", "16i", 0.0193, 0.1477, 0.3454], ["S", "16i", 0.0226, 0.3219, 0.1331]], "relaxed_in": "r²SCAN+rVV10", "starting_structure": "a guess, made by putting other elements into another crystal's structure, and relaxing or resizing it with learned potentials"}, "ground_state": {"method": "r²SCAN+rVV10", "program": "our DFT code", "energy_above_hull_meV_per_atom": 0, "magnetic_order": "none"}, "run_times": {"this_property": ["Our DFT code, r²SCAN+rVV10 single point with Bader charges (68 atoms, 36 k-points): 66 s on 16 vCPUs (AMD EPYC)."]}}